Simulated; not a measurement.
{"series": "One layer of WS₂ on one polar layer", "what_changes": "the polar layer, and with it that layer's strain", "about": "These values are gathered from the members' own records, and the series may have further members that aren't given here. A pair of members is compared in the methods that have both. The methods disagree on it if two put it in opposite orders, each by more than any stated margin, and it's otherwise too close to tell if one is within that margin. Signs are counted likewise. A percentage is null where the mean size is within the margin. Agreement between methods doesn't show that they're right.", "quantities": [{"quantity": "the change in energy as the polar layer's dipole turns towards the semiconductor, in meV/Å²", "methods_and_checks": ["Plane-wave PAW DFT in VASP, for free-standing layers with static nuclei, each in its method's own structure. Any values in HSE06 or the RPA are instead single points on the r²SCAN+rVV10 structures. Each layer's type of structure is assumed, and it may never have been made in that form. These junctions weren't checked against measurements."], "members": [{"member": "CuBiP₂S₆, strained by +1.55%", "note": "Its own record lists a doubt.", "r²SCAN+rVV10": -1.36, "rev-vdW-DF2": -1.1, "optB86b-vdW": -1.13, "HSE06-D3(BJ)": -3.46}, {"member": "CuGaP₂Se₆, strained by +0.47%", "note": "Its own record lists a doubt.", "r²SCAN+rVV10": -1.45, "rev-vdW-DF2": -1.58, "optB86b-vdW": -1.61, "HSE06-D3(BJ)": -3.93}, {"member": "CuInP₂Se₆, strained by −1.08%", "note": "Its own record lists a doubt.", "r²SCAN+rVV10": -1.51, "rev-vdW-DF2": -1.54, "optB86b-vdW": -1.52, "HSE06-D3(BJ)": -3.7}, {"member": "CuInP₂S₆, strained by +4.27%", "note": "Its own record lists a doubt.", "r²SCAN+rVV10": -1.64, "rev-vdW-DF2": -1.46, "optB86b-vdW": -1.5, "HSE06-D3(BJ)": -3.95}, {"note": "In rev-vdW-DF2 with spin–orbit coupling a gap is under 0.15 eV, or closed. So small a gap is rough, since the k-mesh and the smearing can move it by a few hundredths of an eV or more. Its own record lists a doubt.", "r²SCAN+rVV10": 0.97, "rev-vdW-DF2": 1.29, "optB86b-vdW": 1.17, "HSE06-D3(BJ)": 1.38}, {"member": "α-In₂Se₃-type Al₂Se₃, strained by −2.24%", "r²SCAN+rVV10": 0.36, "rev-vdW-DF2": 0.35, "optB86b-vdW": 0.29, "HSE06-D3(BJ)": 0.64}, {"r²SCAN+rVV10": 0.55, "rev-vdW-DF2": 0.76, "optB86b-vdW": 0.65, "HSE06-D3(BJ)": 0.75}], "agreement": {"margin": 0.05, "all methods": {"on_each_member's_sign": {"agree": 7, "disagree": 0}, "on_each_pair's_order": {"agree": 18, "disagree": 3}}, "rev-vdW-DF2 against r²SCAN+rVV10": {"on_each_member's_sign": {"agree": 7, "disagree": 0}, "on_each_pair's_order": {"agree": 18, "disagree": 2, "too_close_to_tell": 1}, "mean_difference": 0.114, "mean_absolute_difference_as_percent_of_the_mean_size": 14.5, "mean_absolute_difference_in_changes_between_members_as_percent_of_their_mean_size": 15.6}, "optB86b-vdW against r²SCAN+rVV10": {"on_each_member's_sign": {"agree": 7, "disagree": 0}, "on_each_pair's_order": {"agree": 18, "disagree": 2, "too_close_to_tell": 1}, "mean_difference": 0.0614, "mean_absolute_difference_as_percent_of_the_mean_size": 11.6, "mean_absolute_difference_in_changes_between_members_as_percent_of_their_mean_size": 13.5}, "HSE06-D3(BJ) against r²SCAN+rVV10": {"on_each_member's_sign": {"agree": 7, "disagree": 0}, "on_each_pair's_order": {"agree": 19, "disagree": 1, "too_close_to_tell": 1}, "mean_difference": -1.17, "mean_absolute_difference_as_percent_of_the_mean_size": 127.2, "mean_absolute_difference_in_changes_between_members_as_percent_of_their_mean_size": 118.0}}}, {"quantity": "the change in the potential's step as the polar layer's dipole turns towards the semiconductor, in V", "methods_and_checks": ["Plane-wave PAW DFT in VASP, for free-standing layers with static nuclei, each in its method's own structure. Any values in HSE06 or the RPA are instead single points on the r²SCAN+rVV10 structures. Each layer's type of structure is assumed, and it may never have been made in that form. These junctions weren't checked against measurements."], "members": [{"member": "CuBiP₂S₆, strained by +1.55%", "note": "Its own record lists a doubt.", "r²SCAN+rVV10": 0.558, "rev-vdW-DF2": 0.535, "optB86b-vdW": 0.535, "HSE06-D3(BJ)": 0.565}, {"member": "CuGaP₂Se₆, strained by +0.47%", "note": "Its own record lists a doubt.", "r²SCAN+rVV10": 0.683, "rev-vdW-DF2": 0.577, "optB86b-vdW": 0.584, "HSE06-D3(BJ)": 0.683}, {"member": "CuInP₂Se₆, strained by −1.08%", "note": "Its own record lists a doubt.", "r²SCAN+rVV10": 0.746, "rev-vdW-DF2": 0.648, "optB86b-vdW": 0.647, "HSE06-D3(BJ)": 0.751}, {"member": "CuInP₂S₆, strained by +4.27%", "note": "Its own record lists a doubt.", "r²SCAN+rVV10": 0.988, "rev-vdW-DF2": 0.824, "optB86b-vdW": 0.83, "HSE06-D3(BJ)": 1.016}, {"note": "In rev-vdW-DF2 with spin–orbit coupling a gap is under 0.15 eV, or closed. So small a gap is rough, since the k-mesh and the smearing can move it by a few hundredths of an eV or more. Its own record lists a doubt.", "r²SCAN+rVV10": 2.371, "rev-vdW-DF2": 2.003, "optB86b-vdW": 2.027, "HSE06-D3(BJ)": 2.493}, {"member": "α-In₂Se₃-type Al₂Se₃, strained by −2.24%", "r²SCAN+rVV10": 3.975, "rev-vdW-DF2": 3.553, "optB86b-vdW": 3.578, "HSE06-D3(BJ)": 4.012}, {"r²SCAN+rVV10": 3.0, "rev-vdW-DF2": 2.645, "optB86b-vdW": 2.678, "HSE06-D3(BJ)": 3.147}], "agreement": {"margin": 0.01, "all methods": {"on_each_member's_sign": {"agree": 7, "disagree": 0}, "on_each_pair's_order": {"agree": 21, "disagree": 0}}, "rev-vdW-DF2 against r²SCAN+rVV10": {"on_each_member's_sign": {"agree": 7, "disagree": 0}, "on_each_pair's_order": {"agree": 21, "disagree": 0}, "mean_difference": -0.219, "mean_absolute_difference_as_percent_of_the_mean_size": 12.5, "mean_absolute_difference_in_changes_between_members_as_percent_of_their_mean_size": 12.0}, "optB86b-vdW against r²SCAN+rVV10": {"on_each_member's_sign": {"agree": 7, "disagree": 0}, "on_each_pair's_order": {"agree": 21, "disagree": 0}, "mean_difference": -0.206, "mean_absolute_difference_as_percent_of_the_mean_size": 11.7, "mean_absolute_difference_in_changes_between_members_as_percent_of_their_mean_size": 11.1}, "HSE06-D3(BJ) against r²SCAN+rVV10": {"on_each_member's_sign": {"agree": 7, "disagree": 0}, "on_each_pair's_order": {"agree": 21, "disagree": 0}, "mean_difference": 0.0494, "mean_absolute_difference_as_percent_of_the_mean_size": 2.8, "mean_absolute_difference_in_changes_between_members_as_percent_of_their_mean_size": 4.3}}}, {"quantity": "the rise of the mean electrostatic potential at the semiconductor's atoms against the polar layer's as the polar layer's dipole turns towards the semiconductor, in V", "methods_and_checks": ["Plane-wave PAW DFT in VASP, for free-standing layers with static nuclei, each in its method's own structure. Any values in HSE06 or the RPA are instead single points on the r²SCAN+rVV10 structures. Each layer's type of structure is assumed, and it may never have been made in that form. These junctions weren't checked against measurements."], "members": [{"member": "CuBiP₂S₆, strained by +1.55%", "note": "Its own record lists a doubt.", "r²SCAN+rVV10": 0.282, "rev-vdW-DF2": 0.272, "optB86b-vdW": 0.272, "HSE06": 0.287}, {"member": "CuGaP₂Se₆, strained by +0.47%", "note": "Its own record lists a doubt.", "r²SCAN+rVV10": 0.313, "rev-vdW-DF2": 0.249, "rev-vdW-DF2 with spin–orbit coupling": 0.247, "optB86b-vdW": 0.253, "HSE06": 0.314}, {"member": "CuInP₂Se₆, strained by −1.08%", "note": "Its own record lists a doubt.", "r²SCAN+rVV10": 0.364, "rev-vdW-DF2": 0.314, "rev-vdW-DF2 with spin–orbit coupling": 0.312, "optB86b-vdW": 0.313, "HSE06": 0.368}, {"member": "CuInP₂S₆, strained by +4.27%", "note": "Its own record lists a doubt.", "r²SCAN+rVV10": 0.487, "rev-vdW-DF2": 0.397, "rev-vdW-DF2 with spin–orbit coupling": 0.395, "optB86b-vdW": 0.401, "HSE06": 0.504}, {"note": "In rev-vdW-DF2 with spin–orbit coupling a gap is under 0.15 eV, or closed. So small a gap is rough, since the k-mesh and the smearing can move it by a few hundredths of an eV or more. Its own record lists a doubt.", "r²SCAN+rVV10": 1.118, "rev-vdW-DF2": 0.929, "rev-vdW-DF2 with spin–orbit coupling": 0.925, "optB86b-vdW": 0.943, "HSE06": 1.199}, {"member": "α-In₂Se₃-type Al₂Se₃, strained by −2.24%", "r²SCAN+rVV10": 1.972, "rev-vdW-DF2": 1.755, "rev-vdW-DF2 with spin–orbit coupling": 1.749, "optB86b-vdW": 1.769, "HSE06": 1.995}, {"r²SCAN+rVV10": 1.472, "rev-vdW-DF2": 1.276, "rev-vdW-DF2 with spin–orbit coupling": 1.274, "optB86b-vdW": 1.295, "HSE06": 1.554}], "agreement": {"margin": 0.01, "all methods": {"on_each_member's_sign": {"agree": 7, "disagree": 0}, "on_each_pair's_order": {"agree": 20, "disagree": 1}}, "rev-vdW-DF2 against r²SCAN+rVV10": {"on_each_member's_sign": {"agree": 7, "disagree": 0}, "on_each_pair's_order": {"agree": 20, "disagree": 1}, "mean_difference": -0.117, "mean_absolute_difference_as_percent_of_the_mean_size": 13.6, "mean_absolute_difference_in_changes_between_members_as_percent_of_their_mean_size": 12.7}, "optB86b-vdW against r²SCAN+rVV10": {"on_each_member's_sign": {"agree": 7, "disagree": 0}, "on_each_pair's_order": {"agree": 20, "disagree": 1}, "mean_difference": -0.109, "mean_absolute_difference_as_percent_of_the_mean_size": 12.7, "mean_absolute_difference_in_changes_between_members_as_percent_of_their_mean_size": 11.6}, "HSE06 against r²SCAN+rVV10": {"on_each_member's_sign": {"agree": 7, "disagree": 0}, "on_each_pair's_order": {"agree": 21, "disagree": 0}, "mean_difference": 0.0304, "mean_absolute_difference_as_percent_of_the_mean_size": 3.5, "mean_absolute_difference_in_changes_between_members_as_percent_of_their_mean_size": 5.1}, "rev-vdW-DF2 with spin–orbit coupling against r²SCAN+rVV10": {"on_each_member's_sign": {"agree": 6, "disagree": 0}, "on_each_pair's_order": {"agree": 15, "disagree": 0}, "mean_difference": -0.137, "mean_absolute_difference_as_percent_of_the_mean_size": 14.4, "mean_absolute_difference_in_changes_between_members_as_percent_of_their_mean_size": 11.0}}}, {"quantity": "the rise of the semiconductor's conduction edge against the polar layer's as the polar layer's dipole turns towards the semiconductor, in eV", "methods_and_checks": ["Plane-wave PAW DFT in VASP, for free-standing layers with static nuclei, each in its method's own structure. Any values in HSE06 or the RPA are instead single points on the r²SCAN+rVV10 structures. Each layer's type of structure is assumed, and it may never have been made in that form. These junctions weren't checked against measurements."], "members": [{"member": "CuBiP₂S₆, strained by +1.55%", "note": "Its own record lists a doubt.", "rev-vdW-DF2": -0.246, "optB86b-vdW": -0.247}, {"member": "CuGaP₂Se₆, strained by +0.47%", "note": "Its own record lists a doubt.", "r²SCAN+rVV10": -0.337, "rev-vdW-DF2": -0.298, "rev-vdW-DF2 with spin–orbit coupling": -0.319, "optB86b-vdW": -0.296, "HSE06": -0.341}, {"member": "CuInP₂Se₆, strained by −1.08%", "note": "Its own record lists a doubt.", "r²SCAN+rVV10": -0.4, "rev-vdW-DF2": -0.334, "optB86b-vdW": -0.328, "HSE06": -0.4}, {"member": "CuInP₂S₆, strained by +4.27%", "note": "Its own record lists a doubt.", "r²SCAN+rVV10": -0.518, "rev-vdW-DF2": -0.45, "optB86b-vdW": -0.451, "HSE06": -0.539}, {"note": "In rev-vdW-DF2 with spin–orbit coupling a gap is under 0.15 eV, or closed. So small a gap is rough, since the k-mesh and the smearing can move it by a few hundredths of an eV or more. Its own record lists a doubt.", "r²SCAN+rVV10": -1.067, "rev-vdW-DF2": -0.905, "rev-vdW-DF2 with spin–orbit coupling": -0.927, "optB86b-vdW": -0.919, "HSE06": -1.207}, {"member": "α-In₂Se₃-type Al₂Se₃, strained by −2.24%", "r²SCAN+rVV10": -1.971, "HSE06": -2.016}, {"r²SCAN+rVV10": -1.459, "rev-vdW-DF2": -1.27, "rev-vdW-DF2 with spin–orbit coupling": -1.285, "optB86b-vdW": -1.292, "HSE06": -1.571}], "agreement": {"margin": 0.02, "all methods": {"on_each_member's_sign": {"agree": 7, "disagree": 0}, "on_each_pair's_order": {"agree": 20, "disagree": 0}}, "optB86b-vdW against rev-vdW-DF2": {"on_each_member's_sign": {"agree": 6, "disagree": 0}, "on_each_pair's_order": {"agree": 15, "disagree": 0}, "mean_difference": -0.005, "mean_absolute_difference_as_percent_of_the_mean_size": 1.3, "mean_absolute_difference_in_changes_between_members_as_percent_of_their_mean_size": 2.7}, "r²SCAN+rVV10 against rev-vdW-DF2": {"on_each_member's_sign": {"agree": 5, "disagree": 0}, "on_each_pair's_order": {"agree": 10, "disagree": 0}, "mean_difference": -0.105, "mean_absolute_difference_as_percent_of_the_mean_size": 16.1, "mean_absolute_difference_in_changes_between_members_as_percent_of_their_mean_size": 15.7}, "HSE06 against rev-vdW-DF2": {"on_each_member's_sign": {"agree": 5, "disagree": 0}, "on_each_pair's_order": {"agree": 10, "disagree": 0}, "mean_difference": -0.16, "mean_absolute_difference_as_percent_of_the_mean_size": 24.6, "mean_absolute_difference_in_changes_between_members_as_percent_of_their_mean_size": 29.9}, "rev-vdW-DF2 with spin–orbit coupling against rev-vdW-DF2": {"on_each_member's_sign": {"agree": 3, "disagree": 0}, "on_each_pair's_order": {"agree": 3, "disagree": 0}, "mean_difference": -0.0193, "mean_absolute_difference_as_percent_of_the_mean_size": 2.3, "mean_absolute_difference_in_changes_between_members_as_percent_of_their_mean_size": 0.7}}}, {"quantity": "the gap with the dipole towards the semiconductor, in eV", "methods_and_checks": ["Plane-wave PAW DFT in VASP, for free-standing layers with static nuclei, each in its method's own structure. Any values in HSE06 or the RPA are instead single points on the r²SCAN+rVV10 structures. Each layer's type of structure is assumed, and it may never have been made in that form. These junctions weren't checked against measurements."], "members": [{"member": "CuBiP₂S₆, strained by +1.55%", "note": "Its own record lists a doubt.", "r²SCAN+rVV10": 1.862, "rev-vdW-DF2": 1.71, "optB86b-vdW": 1.728, "HSE06": 2.268}, {"member": "CuGaP₂Se₆, strained by +0.47%", "note": "Its own record lists a doubt.", "r²SCAN+rVV10": 1.306, "rev-vdW-DF2": 0.951, "rev-vdW-DF2 with spin–orbit coupling": 0.893, "optB86b-vdW": 0.969, "HSE06": 1.928}, {"member": "CuInP₂Se₆, strained by −1.08%", "note": "Its own record lists a doubt.", "r²SCAN+rVV10": 1.57, "rev-vdW-DF2": 1.058, "rev-vdW-DF2 with spin–orbit coupling": 0.998, "optB86b-vdW": 1.076, "HSE06": 2.181}, {"member": "CuInP₂S₆, strained by +4.27%", "note": "Its own record lists a doubt.", "r²SCAN+rVV10": 1.406, "rev-vdW-DF2": 1.1, "rev-vdW-DF2 with spin–orbit coupling": 0.891, "optB86b-vdW": 1.113, "HSE06": 1.859}, {"note": "In rev-vdW-DF2 with spin–orbit coupling a gap is under 0.15 eV, or closed. So small a gap is rough, since the k-mesh and the smearing can move it by a few hundredths of an eV or more. Its own record lists a doubt.", "r²SCAN+rVV10": 1.075, "rev-vdW-DF2": 0.766, "rev-vdW-DF2 with spin–orbit coupling": 0.751, "optB86b-vdW": 0.788, "HSE06": 1.429}, {"member": "α-In₂Se₃-type Al₂Se₃, strained by −2.24%", "r²SCAN+rVV10": 0.728, "rev-vdW-DF2": 0.619, "rev-vdW-DF2 with spin–orbit coupling": 0.45, "optB86b-vdW": 0.615, "HSE06": 1.125}, {"r²SCAN+rVV10": 1.81, "rev-vdW-DF2": 1.617, "rev-vdW-DF2 with spin–orbit coupling": 1.59, "optB86b-vdW": 1.655, "HSE06": 2.256}], "agreement": {"margin": 0.02, "all methods": {"on_each_member's_sign": {"agree": 7, "disagree": 0}, "on_each_pair's_order": {"agree": 18, "disagree": 2, "too_close_to_tell": 1}}, "rev-vdW-DF2 against r²SCAN+rVV10": {"on_each_member's_sign": {"agree": 7, "disagree": 0}, "on_each_pair's_order": {"agree": 20, "disagree": 1}, "mean_difference": -0.277, "mean_absolute_difference_as_percent_of_the_mean_size": 19.8, "mean_absolute_difference_in_changes_between_members_as_percent_of_their_mean_size": 33.7}, "optB86b-vdW against r²SCAN+rVV10": {"on_each_member's_sign": {"agree": 7, "disagree": 0}, "on_each_pair's_order": {"agree": 20, "disagree": 1}, "mean_difference": -0.259, "mean_absolute_difference_as_percent_of_the_mean_size": 18.6, "mean_absolute_difference_in_changes_between_members_as_percent_of_their_mean_size": 32.8}, "HSE06 against r²SCAN+rVV10": {"on_each_member's_sign": {"agree": 7, "disagree": 0}, "on_each_pair's_order": {"agree": 19, "disagree": 1, "too_close_to_tell": 1}, "mean_difference": 0.47, "mean_absolute_difference_as_percent_of_the_mean_size": 33.7, "mean_absolute_difference_in_changes_between_members_as_percent_of_their_mean_size": 24.9}, "rev-vdW-DF2 with spin–orbit coupling against r²SCAN+rVV10": {"on_each_member's_sign": {"agree": 6, "disagree": 0}, "on_each_pair's_order": {"agree": 14, "disagree": 0, "too_close_to_tell": 1}, "mean_difference": -0.387, "mean_absolute_difference_as_percent_of_the_mean_size": 29.4, "mean_absolute_difference_in_changes_between_members_as_percent_of_their_mean_size": 36.6}}}, {"quantity": "the gap with the dipole away from the semiconductor, in eV", "methods_and_checks": ["Plane-wave PAW DFT in VASP, for free-standing layers with static nuclei, each in its method's own structure. Any values in HSE06 or the RPA are instead single points on the r²SCAN+rVV10 structures. Each layer's type of structure is assumed, and it may never have been made in that form. These junctions weren't checked against measurements."], "members": [{"member": "CuBiP₂S₆, strained by +1.55%", "note": "Its own record lists a doubt.", "r²SCAN+rVV10": 1.708, "rev-vdW-DF2": 1.484, "optB86b-vdW": 1.502, "HSE06": 2.135}, {"member": "CuGaP₂Se₆, strained by +0.47%", "note": "Its own record lists a doubt.", "r²SCAN+rVV10": 1.161, "rev-vdW-DF2": 0.878, "rev-vdW-DF2 with spin–orbit coupling": 0.729, "optB86b-vdW": 0.899, "HSE06": 1.625}, {"member": "CuInP₂Se₆, strained by −1.08%", "note": "Its own record lists a doubt.", "r²SCAN+rVV10": 1.484, "rev-vdW-DF2": 1.018, "rev-vdW-DF2 with spin–orbit coupling": 0.942, "optB86b-vdW": 1.035, "HSE06": 1.93}, {"member": "CuInP₂S₆, strained by +4.27%", "note": "Its own record lists a doubt.", "r²SCAN+rVV10": 0.888, "rev-vdW-DF2": 0.651, "rev-vdW-DF2 with spin–orbit coupling": 0.443, "optB86b-vdW": 0.662, "HSE06": 1.32}, {"note": "In rev-vdW-DF2 with spin–orbit coupling a gap is under 0.15 eV, or closed. So small a gap is rough, since the k-mesh and the smearing can move it by a few hundredths of an eV or more. Its own record lists a doubt.", "r²SCAN+rVV10": 0.346, "HSE06": 0.538}, {"member": "α-In₂Se₃-type Al₂Se₃, strained by −2.24%", "r²SCAN+rVV10": 1.066, "rev-vdW-DF2": 0.962, "rev-vdW-DF2 with spin–orbit coupling": 0.755, "optB86b-vdW": 0.964, "HSE06": 1.411}, {"r²SCAN+rVV10": 0.785, "rev-vdW-DF2": 0.563, "optB86b-vdW": 0.574, "HSE06": 1.126}]}, {"quantity": "the rise of the semiconductor's valence edge against the polar layer's as the polar layer's dipole turns towards the semiconductor, in eV", "methods_and_checks": ["Plane-wave PAW DFT in VASP, for free-standing layers with static nuclei, each in its method's own structure. Any values in HSE06 or the RPA are instead single points on the r²SCAN+rVV10 structures. Each layer's type of structure is assumed, and it may never have been made in that form. These junctions weren't checked against measurements."], "members": [{"member": "CuGaP₂Se₆, strained by +0.47%", "note": "Its own record lists a doubt.", "rev-vdW-DF2": -0.23, "optB86b-vdW": -0.23}, {"member": "CuInP₂Se₆, strained by −1.08%", "note": "Its own record lists a doubt.", "r²SCAN+rVV10": -0.355, "rev-vdW-DF2": -0.295, "optB86b-vdW": -0.289, "HSE06": -0.358}, {"member": "CuInP₂S₆, strained by +4.27%", "note": "Its own record lists a doubt.", "r²SCAN+rVV10": -0.453, "rev-vdW-DF2": -0.373, "rev-vdW-DF2 with spin–orbit coupling": -0.366, "optB86b-vdW": -0.376}, {"member": "α-In₂Se₃-type Al₂Se₃, strained by −2.24%", "r²SCAN+rVV10": -1.878, "rev-vdW-DF2 with spin–orbit coupling": -1.754, "HSE06": -1.926}, {"r²SCAN+rVV10": -1.423, "rev-vdW-DF2": -1.285, "rev-vdW-DF2 with spin–orbit coupling": -1.28, "optB86b-vdW": -1.305, "HSE06": -1.548}], "agreement": {"margin": 0.02, "all methods": {"on_each_member's_sign": {"agree": 5, "disagree": 0}, "on_each_pair's_order": {"agree": 9, "disagree": 0}}, "optB86b-vdW against rev-vdW-DF2": {"on_each_member's_sign": {"agree": 4, "disagree": 0}, "on_each_pair's_order": {"agree": 6, "disagree": 0}, "mean_difference": -0.00425, "mean_absolute_difference_as_percent_of_the_mean_size": 1.3, "mean_absolute_difference_in_changes_between_members_as_percent_of_their_mean_size": 2.5}, "r²SCAN+rVV10 against rev-vdW-DF2": {"on_each_member's_sign": {"agree": 3, "disagree": 0}, "on_each_pair's_order": {"agree": 3, "disagree": 0}, "mean_difference": -0.0927, "mean_absolute_difference_as_percent_of_the_mean_size": 14.2, "mean_absolute_difference_in_changes_between_members_as_percent_of_their_mean_size": 7.9}, "HSE06 against rev-vdW-DF2": {"on_each_member's_sign": {"agree": 2, "disagree": 0}, "on_each_pair's_order": {"agree": 1, "disagree": 0}, "mean_difference": -0.163, "mean_absolute_difference_as_percent_of_the_mean_size": 20.6, "mean_absolute_difference_in_changes_between_members_as_percent_of_their_mean_size": 20.2}, "rev-vdW-DF2 with spin–orbit coupling against rev-vdW-DF2": {"on_each_member's_sign": {"agree": 2, "disagree": 0}, "on_each_pair's_order": {"agree": 1, "disagree": 0}, "mean_difference": 0.006, "mean_absolute_difference_as_percent_of_the_mean_size": 0.7, "mean_absolute_difference_in_changes_between_members_as_percent_of_their_mean_size": 0.2}}}]}